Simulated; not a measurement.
{"property": "how strain changes a point defect's energies", "host": "monoclinic HfO2", "formula": "HfO2", "defect": "Lu on a site of Hf paired with Y on a site of Hf", "symbol": "Lu_Hf–Y_Hf", "method": "Plane-wave PAW DFT, in a supercell of 144 sites with one k-point away from Γ, Gaussian smearing of 0.01 eV and no symmetry, at 0 K and without vibrations, dispersion or spin–orbit coupling. Each charge starts from its own lowest site, structure and spin, which a search of many sites, rebonded shapes and random moves had found in r²SCAN and HSE06, without strain and with an older build. HSE06 relaxed the atoms to 0.005 eV/Å without strain, and to 0.01 at each strain of the series. DD-r²SCAN and r²SCAN each moved the atoms again, without strain. Each method has its own lattice and elastic constants, and its cutoff's middle is 510 eV in HSE06, 570 eV in DD-r²SCAN and 570 eV in r²SCAN. DD-r²SCAN is a dielectric-dependent global hybrid on r²SCAN, whose 22.0% of exact exchange is the inverse of r²SCAN's optical permittivity. Each relaxed cell was searched for lower electronic states. A strained one starts from the unstrained structure and magnetic order, so another form may come lower under strain. Dipoles come from the stress less the perfect supercell's, averaged over the defect's own symmetry. Charged formation energies have Kumagai and Oba's correction, with r²SCAN's static permittivity and its slope in the strain. Their dipoles take the band edge's own slope, in place of the program's estimated offset.", "known_error": "Against measurements, and as a share of their mean size, HSE06 missed the volumes of 12 dopants in Si, Ge, GaAs and diamond by 20% on average, the pressure shifts of 16 levels in Si, Ge, GaAs and InP by 19%, and the traceless dipoles of 6 defects in Si and diamond by 26%, with every clear sign right. Most of those levels' shifts are largely the band's own. No other host was checked, and so no oxide or nitride.", "definitions": "Strain and stress are positive in tension. The conventional cell's a lies along x and its b in the plane of x and y, and tensors are listed as xx, yy, zz, yz, xz and xy. The elastic dipole is minus the formation energy's slope in the strain, with the atoms' chemical potentials fixed. The relaxation volume is that energy's slope in the pressure, where 1 Å³ is 6.24 meV/GPa. It's the crystal's change of volume at a fixed number of sites. An atom's listed neighbours are only its nearest, and may leave out bonds that are over about a tenth longer. A charged defect's values depend on where its electrons go, and have the Fermi level tied to the valence band's top unless they name the conduction band. Where a strain splits either edge, dipoles and slopes take its mean, while the series takes the highest valence state and the lowest conduction one. Under biaxial strain the crystal is a film on the named plane with a free face, and under uniaxial stress a bar along the named direction with free sides, both by linear elasticity. The values hold only for the printed form and its copies under the host's symmetry. Any form on an unlike site or along an unlike bond wasn't strained, though it can lie close in energy and have slopes of the other sign.", "notes": ["At the charge -2: In the search this pair lay above its separated parts at every Fermi level, so it isn't bound, and would last only while they can't move.", "By the search it can also take the charge +1 and +2, at which it wasn't strained."], "host_crystal": {"space_group": "P2_1/c", "a_b_c_Å": {"HSE06": [5.127, 5.174, 5.302], "DD-r²SCAN": [5.102, 5.164, 5.274], "r²SCAN": [5.113, 5.182, 5.295]}, "β_in_HSE06_degrees": 99.6, "volume_per_atom_Å3": {"HSE06": 11.56, "DD-r²SCAN": 11.42, "r²SCAN": 11.53}, "bulk_modulus_GPa": {"HSE06": 209, "DD-r²SCAN": 202, "r²SCAN": 195}, "elastic_constants_in_HSE06_GPa": {"C11": 358, "C12": 180, "C13": 107, "C15": 45, "C22": 421, "C23": 174, "C25": -9, "C33": 305, "C35": 2, "C44": 97, "C46": -11, "C55": 101, "C66": 141}, "band_gap_eV": {"HSE06": 5.72, "DD-r²SCAN": 6.59, "r²SCAN": 4.59}, "gap_under_pressure_meV_per_GPa": {"HSE06": 0.4, "DD-r²SCAN": 7.8, "r²SCAN": 5.4}, "dipole_to_add_per_unit_charge_for_the_conduction_band_in_HSE06_eV": [0.9, 1.7, -2.1, 0.0, -2.7, 0.0]}, "states": [{"charge": 0, "net_spin_μB": 0, "structure_in_HSE06": {"point_group_within_0.1_Å": "1", "in_words": "One Lu has 7 O at 2.13 to 2.31 Å, and lies 0.21 Å from a site of Hf, which in the perfect crystal has 7 neighbours at a mean 2.15 Å. One Y has 6 O at 2.16 to 2.30 Å, and lies on a site of Hf, which in the perfect crystal has 7 neighbours at a mean 2.15 Å. The host's other largest moves are O by 0.91 Å and O by 0.62 Å.", "nearest_atoms_Å": ["Lu -0.25 -1.20 1.33", "Y 0.25 1.20 -1.33", "O -0.87 -2.62 -0.14", "O 1.66 -2.15 1.68", "O -0.43 2.68 -2.75", "O 2.11 2.18 -0.80", "O 1.48 -0.47 -1.93", "O -1.30 -2.63 2.60", "O 1.03 0.56 1.53", "O -1.30 -0.01 -0.25", "O -1.72 0.11 2.45", "O -0.84 2.74 -0.02", "O -0.87 0.05 -2.97", "O 0.92 0.04 2.89"]}, "Bader_charges_and_volumes_in_HSE06": "Lu +2.22 e and 11.4 Å³; Y +2.25 e and 12.0 Å³; the perfect host's Hf +2.77 e and 9.8 Å³; the perfect host's O -1.39 e and 12.5 Å³", "elastic_dipole_eV": {"HSE06": [21.8, 15.9, 10.6, 3.4, 4.8, -0.9], "DD-r²SCAN": [22.9, 16.8, 11.6, 3.7, 4.8, -1.0], "r²SCAN": [21.9, 16.2, 11.0, 3.5, 4.6, -1.1]}, "relaxation_volume_Å3": {"HSE06": 11.4, "DD-r²SCAN": 12.2, "r²SCAN": 12.2}, "slopes_of_the_formation_energy": {"meV_per_%_of_biaxial_strain": {"(0 0 1)": {"HSE06": -263, "DD-r²SCAN": -271, "r²SCAN": -263}}, "meV_per_%_of_strain_under_uniaxial_stress": {"[1 0 0]": {"HSE06": -120, "DD-r²SCAN": -128, "r²SCAN": -122}}}}, {"charge": -2, "net_spin_μB": 0, "structure_in_HSE06": {"point_group_within_0.1_Å": "1", "in_words": "One Lu has 7 O at 2.14 to 2.32 Å, and lies on a site of Hf, which in the perfect crystal has 7 neighbours at a mean 2.15 Å. One Y has 7 O at 2.17 to 2.35 Å, and lies on a site of Hf, which in the perfect crystal has 7 neighbours at a mean 2.15 Å.", "nearest_atoms_Å": ["Lu 1.11 -1.29 0.21", "Y -1.11 1.29 -0.21", "O 2.92 -2.38 0.54", "O 2.30 0.33 -0.54", "O -2.97 0.21 -0.56", "O -2.34 2.92 0.54", "O 0.39 -2.82 -1.26", "O -0.47 -0.18 1.34", "O 1.92 -0.55 2.18", "O -1.92 2.03 -2.21", "O 0.52 2.52 -1.28", "O 0.00 -0.25 -1.53", "O -0.06 -2.88 1.44", "O 0.06 2.43 1.47"]}, "Bader_charges_and_volumes_in_HSE06": "Lu +2.23 e and 11.2 Å³; Y +2.26 e and 11.4 Å³", "elastic_dipole_eV": {"HSE06": [23.2, 16.8, 12.4, 0.2, 0.5, -0.2], "DD-r²SCAN": [24.3, 17.4, 14.1, 0.2, 0.5, -0.2], "r²SCAN": [23.0, 16.6, 13.0, 0.2, 0.6, -0.2]}, "relaxation_volume_Å3": {"HSE06": 13.2, "DD-r²SCAN": 14.6, "r²SCAN": 14.2}, "relaxation_volume_with_the_Fermi_level_at_the_conduction_band_Å3": {"HSE06": 13.1, "DD-r²SCAN": 12.1, "r²SCAN": 12.4}, "slopes_of_the_formation_energy": {"meV_per_%_of_biaxial_strain": {"(0 0 1)": {"HSE06": -284, "DD-r²SCAN": -282, "r²SCAN": -270}}, "meV_per_%_of_strain_under_uniaxial_stress": {"[1 0 0]": {"HSE06": -149, "DD-r²SCAN": -160, "r²SCAN": -150}}}}], "levels": [{"transition": "(0/-2)", "notes": ["These charges' lowest forms are different centres, on unlike sites, along unlike axes or with their parts exchanged. So this level and its shifts hold only if the defect can move from one to the other."], "above_the_valence_band_eV": {"HSE06": 1.13, "DD-r²SCAN": 1.48, "r²SCAN": 0.28}, "growth_of_its_distance_from_the_valence_band_meV_per_GPa": {"HSE06": 5, "DD-r²SCAN": 7, "r²SCAN": 6}, "growth_of_its_distance_from_the_conduction_band_meV_per_GPa": {"HSE06": -5, "DD-r²SCAN": 0, "r²SCAN": -1}}], "agreement_of_the_methods": "Each of the defect's volumes and slopes has 3 methods. Of the 9 that aren't close to zero, they differ on the sign of 1 (the shift of (0/-2) from the conduction band), and their range is a median 7% of the largest size. They agree on the order of the charges' volumes.", "series_in_HSE06": {"hydrostatic_pressure": {"volume_change_%": [-1.5, 0.0, 1.5], "pressure_GPa": [3.05, 0.0, -3.16], "band_gap_eV": [5.732, 5.718, 5.723], "charge_0": {"change_in_formation_energy_meV": [229, 0, -218], "mean_distance_from_Lu_to_its_7_nearest_O_Å": [2.203, 2.212, 2.222], "mean_distance_from_Y_to_its_6_nearest_O_Å": [2.21, 2.222, 2.235]}, "charge_-2": {"change_in_formation_energy_meV": [271, 0, -253], "mean_distance_from_Lu_to_its_7_nearest_O_Å": [2.225, 2.236, 2.248], "mean_distance_from_Y_to_its_7_nearest_O_Å": [2.249, 2.26, 2.272]}, "(0/-2)_between_different_centres_above_the_valence_band_eV": [1.149, 1.128, 1.111]}, "biaxial_strain_on_(0 0 1)": {"strain_%": [-2.0, -1.0, 0.0, 1.0, 2.0], "stress_GPa": [-8.91, -4.41, 0.0, 4.24, 8.28], "volume_change_per_unit_strain": 1.08, "band_gap_eV": [5.882, 5.782, 5.718, 5.67, 5.63], "rise_of_the_valence_top_beyond_its_mean_slope_meV": [-37, -8, 0, -7, -28], "charge_0": {"change_in_formation_energy_meV": [507, 259, 0, -266, -536], "mean_distance_from_Lu_to_its_7_nearest_O_Å": [2.195, 2.203, 2.212, 2.221, 2.23], "mean_distance_from_Y_to_its_6_nearest_O_Å": [2.202, 2.211, 2.222, 2.233, 2.246]}, "charge_-2": {"change_in_formation_energy_meV": [624, 298, 0, -272, -519], "mean_distance_from_Lu_to_its_7_nearest_O_Å": [2.22, 2.228, 2.236, 2.244, 2.253], "mean_distance_from_Y_to_its_7_nearest_O_Å": [2.243, 2.251, 2.26, 2.269, 2.278]}, "(0/-2)_between_different_centres_above_the_valence_band_eV": [1.187, 1.148, 1.128, 1.125, 1.137]}, "uniaxial_stress_along_[1 0 0]": {"strain_%": [-1.0, 0.0, 1.0], "stress_GPa": [-2.48, 0.0, 2.59], "volume_change_per_unit_strain": 0.49, "band_gap_eV": [5.737, 5.718, 5.7], "charge_0": {"change_in_formation_energy_meV": [117, 0, -123], "mean_distance_from_Lu_to_its_7_nearest_O_Å": [2.21, 2.212, 2.214], "mean_distance_from_Y_to_its_6_nearest_O_Å": [2.217, 2.222, 2.227]}, "charge_-2": {"change_in_formation_energy_meV": [149, 0, -152], "mean_distance_from_Lu_to_its_7_nearest_O_Å": [2.234, 2.236, 2.239], "mean_distance_from_Y_to_its_7_nearest_O_Å": [2.257, 2.26, 2.262]}, "(0/-2)_between_different_centres_above_the_valence_band_eV": [1.144, 1.128, 1.114]}}, "run_times": ["HSE06 relaxation and search for lower states of the perfect supercell, in the DFT code (144 atoms): 42 s on one H200.", "HSE06 relaxation and search for lower states, in the DFT code, 2 runs (144 atoms): 45 to 55 s each on one H100.", "HSE06 relaxations and searches for lower states under strain of the perfect supercell, in the DFT code, 2 runs (144 atoms): 76 to 92 s each on one H200.", "HSE06 relaxations and searches for lower states under strain of the perfect supercell, in the DFT code (144 atoms): 138 s on one H100.", "HSE06 relaxations and searches for lower states under strain, in the DFT code, 2 runs (144 atoms): 294 to 319 s each on one H100.", "DD-r²SCAN relaxation and search for lower states of the perfect supercell, in the DFT code (144 atoms): 56 s on one H200.", "DD-r²SCAN relaxation and search for lower states, in the DFT code, 2 runs (144 atoms): 60 to 64 s each on one H100.", "r²SCAN relaxation and search for lower states of the perfect supercell, in the DFT code (144 atoms): 178 s on 16 vCPUs (AMD EPYC).", "r²SCAN relaxation and search for lower states, in the DFT code, 2 runs (144 atoms): 305 to 335 s each on 16 vCPUs (AMD EPYC 9755, Intel Xeon Platinum 8488C)."]}